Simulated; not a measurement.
{"material": "I4mm BaSrTi₂O₆(110) [perovskite (100)] on Pnma BaCO₃(101)", "family": "junctions of semiconductors and insulators", "design": {"substrate": "BaCO3", "film": "BaSrTi2O6", "fit": 1}, "method": "One abrupt interface between two stoichiometric slabs in vacuum, at 0 K, with the film strained to the substrate. The bulk runs that line the slabs up are on that build too, but HSE06's edges are from an earlier one, and keep the places that they have there against the middle of r²SCAN+rVV10's gap. Indices are on the axes of each space group's standard setting. Each crystal was relaxed beforehand in r²SCAN+rVV10 in VASP. The learned potential PET-MAD ranked its faces and endings, and with D3 chose the arrangement, and but for magnetic metals and some other magnets set the film's thinning and inner displacements and each slab's far face, which DFT at first holds as they are. On earlier builds of our DFT code (PAW, 480 eV, dipole correction), r²SCAN+rVV10 first relaxed up to 6 Å on each side of the interface, and the same atoms of each slab alone, for up to three pairs of endings. The reported pair is the one that then had the highest work of separation less the cost of its two cuts, which is the potential's less what the bare slabs gain in DFT. Our DFT code's own optimiser moved every atom of the film, in the joined cell and alone, and the substrate's outer layers in the joined cell. The bare substrate stayed as it was. Band edges are those of the unstrained bulk crystals in HSE06, plus any spin–orbit shift, lined up by the atoms' potentials in each slab's middle, and followed to the interface along any field there. The spin–orbit shifts of BaCO₃ and BaSrTi₂O₆ are from r²SCAN in VASP.", "check_against_measurements": {"summary": "The valence offsets were compared with published measurements on 103 pairs, whatever face was measured, and the conduction offsets on 40, many of them derived from measured gaps. They were 0.91 and 0.93 eV off (root mean square). Half of the valence offsets were within 0.38 eV, but 19 missed by over 1 eV, and the worst by 3.9 eV. Sorted afterwards, those with a face that is said to be made neutral by a partly filled plane, or with a warning of a field, did no better than predicting no change, and those with a gap of over 6 eV were about 1.2 eV off. The work and the dipole are unchecked. About a fifth of the library was added after this comparison: most of its magnets, ordered alloys and semimetals, every crystal of over 24 atoms, and those with Pr, Nd or a noble gas.", "properties": {"valence offset": {"bar": "missed, with a mean error in a change of 0.92 eV, against a bar of 0.35 and 1.76 for predicting no change", "least_change_taken_as_resolved": "0.95 eV"}, "conduction offset": {"bar": "missed, with a mean error in a change of 0.70 eV, against a bar of 0.35 and 1.42 for predicting no change", "least_change_taken_as_resolved": "0.95 eV"}}}, "known_limit": "Our DFT code often warns that a k-mesh, which is shifted off Γ, lacks the crystal's symmetry. For 107 bulk crystals with that warning, the HSE06 gaps were within 0.1 eV of VASP's. Its effect on the slabs is untested.", "warnings": ["BaSrTi₂O₆ is a small ordered cell, which stands for a crystal whose mixed atoms are usually disordered. Its gap and band edges may differ from a random one's by a few tenths of an eV.", "Nothing tests how far the two crystals would react in time, or whether this interface could be grown. Other faces, endings or oxygen contents can give very different values."], "caution": "Some of these results are doubtful; see the notes after them.", "substrate": {"formula": "BaCO3", "space_group": "Pnma", "lattice_lengths_A": [6.271, 5.323, 8.919], "face": "(101)", "cells_in_the_ending": 1, "outer_planes_before_relaxing": "O₂, BaC at 0.3 Å, O₃ at 0.9 Å, BaC at 1.2 Å", "on_the_relaxed_bare_face": "each element's outermost atom lies at a depth of 0.0 Å for O, 0.3 Å for C and 0.4 Å for Ba", "hse06_gap_eV": 6.26, "r2scan_rvv10_gap_without_spin_orbit_coupling_eV": 4.9, "spin_orbit_coupling_included": true, "bare_ionisation_energy_eV": 6.35, "bare_electron_affinity_eV": 0.09}, "film": {"formula": "BaSrTi2O6", "space_group": "I4mm", "lattice_lengths_A": [5.577, 5.577, 7.928], "face": "(110)", "cells_in_the_ending": 1, "outer_planes_before_relaxing": "Ti₂O₄, BaSrO₂ at 2.0 Å", "on_the_relaxed_bare_face": "each element's outermost atom lies at a depth of 0.0 Å for O, 0.1 Å for Ti, 1.9 Å for Sr and 2.0 Å for Ba", "note": "The lattice lengths are the unstrained crystal's, and the bare levels the strained film's.", "hse06_gap_eV": 3.31, "r2scan_rvv10_gap_without_spin_orbit_coupling_eV": 2.23, "spin_orbit_coupling_included": true, "bare_ionisation_energy_eV": 7.33, "bare_electron_affinity_eV": 4.02}, "fit": "2 cells of BaSrTi₂O₆(110) on 1 of BaCO₃(101), with [1-11] along [010], in 58.0 Å² and 180 atoms; the film is strained by −2.5% and −4.8% in the plane, and started at +6.5% along its normal", "values": {"valence_offset_eV": 0.44, "conduction_offset_eV": -2.52, "work_of_separation_J_per_m2": 1.0, "shortest_distance_across_A": 2.01, "interface_dipole_eV": 1.41, "alignment": "straddling (type I), with the lower conduction edge in BaSrTi₂O₆ and the higher valence edge in BaSrTi₂O₆"}, "standard_errors": {}, "definitions": {"valence_offset_eV": "The film's valence edge less the substrate's.", "conduction_offset_eV": "The film's conduction edge less the substrate's.", "work_of_separation_J_per_m2": "The energy to part the interface into two relaxed slabs, with the film still strained.", "shortest_distance_across_A": "The shortest distance between an atom of the substrate and one of the film.", "interface_dipole_eV": "How far joining raises the film's levels against the substrate's, from where a common vacuum level puts them."}, "search": ["the learned potential PET-MAD, with D3's dispersion, relaxed 32 placings of 2 pairs of endings, and has a work of separation of 1.07 J/m² for this one", "BaCO₃ ends, before relaxing and in one cell of its face, in O₂, BaC at 0.3 Å, O₃ at 0.9 Å, BaC at 1.2 Å", "BaSrTi₂O₆ ends, before relaxing and in one cell of its face, in Ti₂O₄, BaSrO₂ at 2.0 Å", "BaSrTi₂O₆'s indices are on its ordered cell's axes, and its (110) is the (100) face of its parent perovskite"], "other_endings": ["ranked 0.22 J/m² behind, while the films were nearly rigid, was the pair with BaSrTi₂O₆ ending in BaSrO₂, Ti₂O₄ at 2.0 Å", "only the first pair of endings had its film freed, so the others' values aren't given", "another pair of endings tied with the first, in that ranking or in the potential's alone"], "bonding": "shortest distance across 2.01 Å (Ti–O, the film's atom first); contacts within 1.17 times their covalent radii and 0.7 Å of both atoms' shortest: Ti–O 3.4 per nm² at 2.01–2.04 Å, O–Ba 10.3 per nm² at 2.84–3.06 Å, Ti–Ba 1.7 per nm² at 3.59 Å", "structure": {"cell_A": [[5.323, 0.0, 0.0], [0.0, 10.903, 0.0], [0.0, 0.0, 53.76]], "symbols": "O O Ba C O O O Ba C O O C Ba O O O C Ba O O O O Ba C O O O Ba C O O C Ba O O O C Ba O O O O Ba C O O O Ba C O O C Ba O O O C Ba O O O O Ba C O O O Ba C O O C Ba O O O C Ba O O Ba Sr O O O Ti Ti O O O Ba Sr O O O Ti Ti O O O Ba Sr O O O Ti Ti O O O Ba Sr O O O Ti Ti O O O Ba Sr O O O Ti Ti O O O Ba Sr O O O Ti Ti O O O Ba Sr O O O Ti Ti O O O Ba Sr O O O Ti Ti O O O Ba Sr O O O Ti Ti O O O Ba Sr O O O Ti Ti O O O", "substrate_atoms": 80, "positions_from_the_learned_potential_A": [[5.11, 10.7, 6.96], [2.86, 10.71, 6.95], [1.32, 2.09, 7.32], [3.98, 0.34, 7.25], [0.21, 4.52, 7.77], [2.44, 4.51, 7.78], [3.98, 1.5, 7.86], [1.33, 8.83, 8.06], [1.33, 5.09, 8.04], [1.33, 6.25, 8.64], [3.99, 8.29, 8.91], [3.99, 9.29, 9.7], [3.99, 5.66, 9.67], [1.33, 2.11, 9.94], [5.1, 9.82, 10.09], [2.87, 9.82, 10.08], [1.33, 3.22, 10.61], [3.99, 1.45, 10.65], [0.21, 3.75, 10.96], [2.45, 3.74, 10.97], [5.11, 7.01, 11.98], [2.87, 7.01, 11.98], [1.33, 9.32, 12.31], [3.99, 7.54, 12.36], [0.21, 0.95, 12.85], [2.45, 0.95, 12.85], [3.99, 8.63, 13.06], [1.33, 5.1, 13.17], [1.33, 1.48, 13.22], [1.33, 2.51, 14.01], [3.99, 4.62, 14.08], [3.99, 5.65, 14.86], [3.99, 2.04, 14.92], [1.33, 9.41, 15.02], [5.11, 6.18, 15.23], [2.87, 6.18, 15.23], [1.33, 10.49, 15.73], [3.99, 8.71, 15.78], [0.21, 0.12, 16.1], [2.45, 0.12, 16.1], [5.11, 3.4, 17.11], [2.87, 3.4, 17.11], [1.33, 5.72, 17.44], [3.99, 3.93, 17.49], [0.21, 8.25, 17.98], [2.45, 8.25, 17.98], [3.99, 5.02, 18.19], [1.33, 1.49, 18.3], [1.33, 8.78, 18.35], [1.33, 9.81, 19.14], [3.99, 1.01, 19.21], [3.99, 2.04, 19.99], [3.99, 9.33, 20.05], [1.33, 5.8, 20.15], [5.11, 2.57, 20.36], [2.87, 2.57, 20.36], [1.33, 6.89, 20.86], [3.99, 5.11, 20.91], [0.21, 7.4, 21.24], [2.44, 7.43, 21.24], [5.09, 10.65, 22.44], [2.86, 10.73, 22.26], [1.36, 2.16, 22.54], [3.96, 0.32, 22.69], [0.2, 4.58, 23.23], [2.42, 4.75, 23.07], [3.96, 1.42, 23.37], [1.28, 8.66, 23.41], [1.31, 5.16, 23.57], [1.29, 6.12, 24.44], [3.93, 8.06, 24.42], [3.77, 8.98, 25.29], [3.97, 5.5, 25.28], [1.42, 1.54, 26.43], [4.74, 9.17, 26.18], [2.77, 9.76, 25.3], [1.3, 2.83, 26.13], [4.1, 1.05, 26.04], [0.14, 3.39, 26.36], [2.24, 3.39, 25.56], [1.96, 3.72, 46.81], [4.62, 6.45, 46.53], [1.96, 6.44, 46.76], [4.62, 3.7, 46.76], [0.64, 2.37, 44.77], [1.96, 0.99, 44.76], [4.61, 3.72, 44.76], [3.3, 2.33, 44.79], [0.62, 5.08, 44.78], [3.27, 5.06, 44.79], [4.62, 6.44, 42.71], [1.95, 3.72, 42.7], [4.59, 3.72, 42.75], [1.97, 6.43, 42.76], [3.31, 5.07, 40.71], [4.61, 3.75, 40.61], [1.94, 1.03, 40.6], [0.67, 5.03, 40.79], [3.31, 2.33, 40.73], [0.64, 2.34, 40.79], [1.96, 3.74, 38.57], [4.6, 6.47, 38.54], [1.91, 6.45, 38.7], [4.65, 3.7, 38.7], [0.64, 2.35, 36.51], [1.94, 1.03, 36.41], [4.6, 3.76, 36.41], [3.34, 2.31, 36.59], [0.65, 5.05, 36.53], [3.3, 5.06, 36.6], [4.62, 6.46, 34.37], [1.94, 3.74, 34.34], [4.58, 3.73, 34.5], [1.98, 6.43, 34.5], [3.26, 5.07, 32.47], [4.6, 3.73, 32.34], [1.95, 0.98, 32.34], [0.62, 5.09, 32.42], [3.29, 2.36, 32.41], [0.63, 2.38, 32.41], [1.94, 3.72, 30.38], [4.63, 6.5, 30.29], [2.03, 6.43, 30.38], [4.54, 3.86, 30.4], [0.56, 2.32, 28.74], [1.81, 1.01, 28.42], [4.59, 3.74, 28.41], [3.31, 2.34, 28.33], [0.64, 5.1, 28.44], [3.33, 5.09, 28.09], [1.96, 9.17, 46.81], [4.62, 1.0, 46.53], [1.96, 0.99, 46.76], [4.62, 9.15, 46.76], [0.64, 7.82, 44.77], [1.96, 6.44, 44.76], [4.61, 9.17, 44.76], [3.3, 7.79, 44.79], [0.62, 10.54, 44.78], [3.27, 10.51, 44.79], [4.62, 0.99, 42.71], [1.95, 9.18, 42.7], [4.59, 9.17, 42.75], [1.97, 0.97, 42.76], [3.31, 10.53, 40.71], [4.61, 9.21, 40.61], [1.94, 6.48, 40.6], [0.67, 10.48, 40.79], [3.31, 7.78, 40.73], [0.64, 7.79, 40.79], [1.96, 9.19, 38.57], [4.6, 1.01, 38.54], [1.91, 1.0, 38.7], [4.65, 9.15, 38.7], [0.64, 7.8, 36.51], [1.94, 6.48, 36.41], [4.6, 9.21, 36.41], [3.34, 7.76, 36.59], [0.65, 10.51, 36.53], [3.3, 10.51, 36.6], [4.62, 1.01, 34.37], [1.94, 9.19, 34.34], [4.58, 9.18, 34.5], [1.98, 0.97, 34.5], [3.27, 10.52, 32.44], [4.6, 9.18, 32.29], [1.96, 6.46, 32.43], [0.62, 10.53, 32.43], [3.29, 7.79, 32.42], [0.64, 7.81, 32.42], [1.94, 9.18, 30.27], [4.55, 0.93, 30.28], [2.0, 0.95, 30.43], [4.6, 9.15, 30.42], [0.66, 7.77, 28.38], [1.92, 6.43, 28.51], [4.56, 9.13, 28.15], [3.34, 7.76, 28.3], [0.58, 10.56, 28.39], [3.29, 10.55, 28.3]], "relaxed_positions_A": [[5.11, 10.7, 6.96], [2.86, 10.71, 6.95], [1.32, 2.09, 7.32], [3.98, 0.34, 7.25], [0.21, 4.52, 7.77], [2.44, 4.51, 7.78], [3.98, 1.5, 7.86], [1.33, 8.83, 8.06], [1.33, 5.09, 8.04], [1.33, 6.25, 8.64], [3.99, 8.29, 8.91], [3.99, 9.29, 9.7], [3.99, 5.66, 9.67], [1.33, 2.11, 9.94], [5.1, 9.82, 10.09], [2.87, 9.82, 10.08], [1.33, 3.22, 10.61], [3.99, 1.45, 10.65], [0.21, 3.75, 10.96], [2.45, 3.74, 10.97], [5.11, 7.01, 11.98], [2.87, 7.01, 11.98], [1.33, 9.32, 12.31], [3.99, 7.54, 12.36], [0.21, 0.95, 12.85], [2.45, 0.95, 12.85], [3.99, 8.63, 13.06], [1.33, 5.1, 13.17], [1.33, 1.48, 13.22], [1.33, 2.51, 14.01], [3.99, 4.62, 14.08], [3.99, 5.65, 14.86], [3.99, 2.04, 14.92], [1.33, 9.41, 15.02], [5.11, 6.18, 15.23], [2.87, 6.18, 15.23], [1.33, 10.49, 15.73], [3.99, 8.71, 15.78], [0.21, 0.12, 16.1], [2.45, 0.12, 16.1], [5.11, 3.4, 17.11], [2.87, 3.4, 17.11], [1.33, 5.72, 17.44], [3.99, 3.93, 17.49], [0.21, 8.25, 17.98], [2.45, 8.25, 17.98], [3.99, 5.02, 18.19], [1.33, 1.49, 18.3], [1.33, 8.78, 18.35], [1.33, 9.81, 19.14], [3.99, 1.01, 19.21], [3.99, 2.04, 19.99], [3.99, 9.33, 20.05], [1.33, 5.8, 20.15], [5.11, 2.57, 20.36], [2.87, 2.57, 20.36], [1.33, 6.89, 20.86], [3.99, 5.11, 20.91], [0.21, 7.44, 21.18], [2.44, 7.4, 21.26], [5.04, 10.6, 22.5], [2.82, 10.71, 22.18], [1.3, 2.17, 22.59], [3.91, 0.3, 22.68], [0.37, 4.85, 23.05], [2.59, 4.64, 23.17], [3.89, 1.41, 23.33], [1.28, 8.59, 23.42], [1.5, 5.18, 23.58], [1.53, 6.05, 24.54], [3.93, 7.91, 24.18], [3.86, 8.82, 25.08], [4.27, 5.43, 25.37], [1.87, 1.25, 26.19], [4.83, 8.87, 25.98], [2.95, 9.7, 25.11], [1.9, 2.52, 25.76], [4.51, 0.85, 26.0], [0.81, 2.98, 25.28], [3.0, 3.12, 25.76], [1.86, 3.42, 46.68], [4.53, 6.3, 46.38], [1.86, 6.21, 46.59], [4.51, 3.55, 46.6], [0.61, 2.25, 44.6], [1.85, 0.77, 44.53], [4.51, 3.51, 44.72], [3.28, 2.06, 44.62], [0.42, 4.96, 44.59], [3.07, 4.75, 44.55], [4.52, 6.24, 42.52], [1.85, 3.47, 42.56], [4.52, 3.51, 42.47], [1.86, 6.19, 42.46], [3.27, 4.95, 40.39], [4.51, 3.49, 40.6], [1.85, 0.77, 40.35], [0.6, 4.78, 40.46], [3.07, 2.23, 40.52], [0.41, 2.05, 40.41], [1.85, 3.49, 38.44], [4.52, 6.23, 38.48], [1.86, 6.21, 38.35], [4.51, 3.51, 38.34], [0.48, 2.07, 36.38], [1.86, 0.76, 36.22], [4.52, 3.5, 36.48], [3.14, 2.18, 36.34], [0.59, 4.79, 36.27], [3.23, 4.91, 36.32], [4.51, 6.22, 34.34], [1.86, 3.5, 34.38], [4.51, 3.48, 34.24], [1.84, 6.26, 34.24], [3.08, 4.76, 32.31], [4.52, 3.5, 32.39], [1.86, 0.76, 32.12], [0.43, 4.96, 32.2], [3.32, 2.02, 32.14], [0.65, 2.23, 32.3], [1.87, 3.48, 30.23], [4.52, 6.25, 30.21], [1.89, 6.17, 30.11], [4.55, 3.66, 30.19], [0.49, 2.13, 28.28], [1.86, 0.75, 28.16], [4.52, 3.51, 28.39], [3.23, 2.14, 28.36], [0.55, 4.87, 27.92], [3.26, 4.94, 28.05], [1.85, 9.01, 46.63], [4.51, 0.69, 46.35], [1.85, 0.78, 46.59], [4.52, 8.91, 46.57], [0.63, 7.66, 44.56], [1.86, 6.22, 44.7], [4.52, 8.94, 44.53], [3.27, 7.48, 44.59], [0.44, 10.39, 44.6], [3.1, 10.22, 44.58], [4.51, 0.76, 42.48], [1.86, 8.97, 42.47], [4.51, 8.93, 42.59], [1.85, 0.81, 42.61], [3.26, 10.39, 40.49], [4.52, 8.96, 40.37], [1.86, 6.22, 40.6], [0.61, 10.22, 40.56], [3.11, 7.66, 40.5], [0.45, 7.5, 40.44], [1.85, 8.95, 38.39], [4.52, 0.76, 38.34], [1.86, 0.76, 38.49], [4.51, 8.97, 38.5], [0.43, 7.51, 36.42], [1.85, 6.23, 36.49], [4.51, 8.95, 36.22], [3.1, 7.65, 36.33], [0.58, 10.25, 36.37], [3.25, 10.37, 36.43], [4.52, 0.76, 34.26], [1.85, 8.95, 34.22], [4.52, 8.94, 34.37], [1.87, 0.76, 34.35], [3.09, 10.2, 32.32], [4.51, 8.94, 32.08], [1.85, 6.21, 32.39], [0.44, 10.38, 32.23], [3.26, 7.49, 32.19], [0.6, 7.67, 32.23], [1.85, 8.93, 30.07], [4.52, 0.72, 30.08], [1.84, 0.72, 30.24], [4.48, 8.96, 30.21], [0.45, 7.53, 28.27], [1.84, 6.14, 28.28], [4.51, 8.83, 27.97], [3.12, 7.62, 27.94], [0.53, 10.35, 28.12], [3.25, 10.38, 28.14]], "largest_force_eV_per_A": 0.027}, "notes_on_the_results": {"warnings": ["In the slab of BaSrTi₂O₆, the elements' potentials have shifted from the bulk's by amounts that differ by 0.38 eV, and their mean places its edges.", "The joined cell has rearranged, moving an atom of O in BaCO₃ by 1.5 Å, and another search could end elsewhere.", "The film is thin, and has vacuum above it, so one under an electrode could keep more polarisation. Where the cell is wide enough, it may have lost its field by splitting into columns that are polarised in opposite directions, in a pattern that depends on the cell and can differ between the joined cell and the film alone. The comparison with measurements had nearly rigid films, and doesn't test a freed one.", "The pairs of endings were ranked with nearly rigid films, and another could come first if its film were freed too. The standard errors don't allow for that, or for a tie."]}, "run_times": ["structure search with the learned potential PET-MAD and D3 (180 atoms): 1,140 s on 16 vCPUs (AMD EPYC).", "r²SCAN+rVV10 potentials and edges of a bulk crystal in our DFT code, 2 runs (10 to 20 atoms): 6 to 10 s each on 16 vCPUs (AMD EPYC).", "HSE06 band edges of a bulk crystal in our DFT code, 2 runs (10 to 20 atoms): 8 to 11 s each on 16 vCPUs (AMD EPYC).", "r²SCAN+rVV10 relaxation of a slab in our DFT code, 4 runs (80 to 180 atoms): 54 to 2,540 s each on 16 vCPUs (AMD EPYC, Intel Xeon).", "r²SCAN+rVV10 single point of a slab in our DFT code, 4 runs (80 to 180 atoms): 24 to 338 s each on 16 vCPUs (AMD EPYC, Intel Xeon).", "r²SCAN+rVV10 relaxation of a slab in our DFT code (100 atoms): 1,074 s on 16 vCPUs (Intel Xeon).", "r²SCAN+rVV10 single point of a slab in our DFT code (100 atoms): 531 s on 16 vCPUs (Intel Xeon).", "r²SCAN+rVV10 single point of a slab in our DFT code, 2 runs (180 atoms): 125 to 181 s each on 16 vCPUs (AMD EPYC, Intel Xeon).", "r²SCAN+rVV10 single point of a slab in our DFT code, 3 runs (80 to 100 atoms): 38 to 129 s each on 8 vCPUs (AMD EPYC, Intel Xeon).", "potentials and band edges of a bulk crystal in our DFT code, in r²SCAN+rVV10, 2 runs (10 to 20 atoms): 6 to 9 s each on 16 vCPUs (AMD EPYC, Intel Xeon).", "r²SCAN+rVV10 relaxation of a slab in our DFT code, by its own optimiser, 2 runs (100 to 180 atoms): 707 to 1,271 s each on 32 vCPUs (Intel Xeon).", "HSE06 band edges of BaCO₃, at listed points and over the zone, in our DFT code (20 atoms): 14 s on 16 vCPUs (AMD EPYC).", "HSE06 band edges of BaSrTi₂O₆, at listed points and over the zone, in our DFT code (10 atoms): 16 s on 16 vCPUs (AMD EPYC)."]}